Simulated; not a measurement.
{"formula": "CrRh6Al5", "space_group": "Immm", "property": "plasma frequency and Fermi velocity", "method": {"name": "r²SCAN", "program": "The DFT code and BoltzTraP2 26.3.1", "known_error": "In our tests on 28 metals, its plasma frequencies missed the measured ones by 13% in the median and were mostly too high, most of all in the magnets Fe and FeSn, at 1.7 and 2.6 times the measured."}, "notes": ["BoltzTraP2 interpolated the bands from 1352 irreducible k-points. The sums over the Fermi surface are at 300 K, without spin–orbit coupling, averaged over magnetic domains. The plasma frequency is Drude's, unscreened. All electrons are taken to have one mean free path λ, which isn't calculated. Correlations that make electrons heavier are left out.", "These are the figures of the magnetic order that is given, and can change much with that order.", "The remaining notes are on the crystal's structure and ground state.", "r²SCAN can give a metal moments that are too large, or that the real one lacks, and can choose the wrong order."], "structure": {"cell": {"a": 4.217, "b": 5.989, "c": 12.663}, "sites": [["Cr", "2a", 0, 0, 0], ["Rh", "4h", 0, 0.244, 0.5], ["Rh", "8l", 0, 0.2528, 0.1683], ["Al", "2d", 0.5, 0, 0.5], ["Al", "4i", 0, 0, 0.3324], ["Al", "4j", 0.5, 0, 0.1633]], "relaxed_in": "r²SCAN", "starting_structure": "a guess, made by putting other elements into another crystal's structure, and relaxing or resizing it with learned potentials"}, "values": {"plasma_frequency_eV": 1.95, "rms_fermi_velocity_1e5_m_per_s": 2.53, "resistivity_times_mean_free_path_1e-16_ohm_m2": 37.2, "lowest_plasma_frequency_eV": 1.79, "highest_plasma_frequency_eV": 2.19, "resistivity_times_mean_free_path_along_best_axis_1e-16_ohm_m2": 31.0, "resistivity_times_mean_free_path_along_worst_axis_1e-16_ohm_m2": 41.6}, "ground_state": {"method": "r²SCAN", "program": "dft", "energy_above_hull_meV_per_atom": 0, "magnetic_order": "antiferromagnetic"}, "notes_on_the_results": {"notes": ["The plasma frequency is 2.19 eV along a, 1.85 along c and 1.79 along b, with a root mean square of 1.95. On their own k-mesh, these sums have 0.30 states per eV and atom at the Fermi level.", "The resistivity times λ is 31.0 × 10⁻¹⁶ Ω m² along a, 41.0 along c and 41.6 along b, with a harmonic mean of 37.2."]}, "run_times": {"this_property": ["r²SCAN single point with band energies, 11 runs (24 atoms, 288 k-points, spin-polarised): from 61 s (bands at 72 k-points) to 2.3 min (bands at 320 k-points) on 16 vCPUs (AMD EPYC), summing to 17 min.", "BoltzTraP2, band interpolation and Boltzmann transport, 4 runs (24 atoms, 16 bands): from 3 s (72 irreducible k-points) to 11 s (1,352 irreducible k-points) on 4 vCPUs (AMD EPYC), summing to 23 s.", "Together these used 4.7 vCPU-hours."]}}